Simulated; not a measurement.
{"series": "Adsorption of compounds of C on α-cristobalite SiO₂(101) with 4.9 F per nm²", "what_changes": "the ligands", "about": "These values are gathered from the members' own records, and the series may have further members that aren't given here. A pair of members is compared in the methods that have both. The methods disagree on it if two put it in opposite orders, each by more than any stated margin, and it's otherwise too close to tell if one is within that margin. Signs are counted likewise. A percentage is null where the mean size is within the margin. Agreement between methods doesn't show that they're right.", "quantities": [{"quantity": "adsorption energy, in eV", "methods_and_checks": ["Plane-wave PAW DFT, with one adsorbate in a periodic slab's cell. A learned potential proposed the poses, r²SCAN+rVV10 relaxed the best, and the other functionals took its lowest structure, which they relaxed again on metals and left as it was elsewhere, so another form may be lower in them. Each value is for the lowest structure found in which the adsorbate stays whole, counted from the clean slab and the free adsorbate, and is negative for binding. A member that reacted in every start, or in effect in its lowest structure, is missing. Reactions weren't searched for and no barrier was calculated, so a member with no remark on a lower product may be only metastable too. Members can also differ in their cell, as each one's coverage shows, and unlike surfaces in their slab's thickness and in how fully they're ended."], "members": [{"member": "CH4", "note": "0.6 per nm²; no bond to the surface; its class is unchecked against measurements", "r²SCAN+rVV10": -0.16, "rev-vdW-DF2": -0.13, "RPBE-D3": -0.16, "HSE06-D3": -0.16, "ωB97M-V": -0.16}, {"member": "CHF3", "note": "0.6 per nm²; no bond to the surface; its class is unchecked against measurements", "r²SCAN+rVV10": -0.28, "rev-vdW-DF2": -0.2, "RPBE-D3": -0.17, "HSE06-D3": -0.2, "ωB97M-V": -0.26}, {"member": "CF4", "note": "0.6 per nm²; no bond to the surface; its class is unchecked against measurements", "r²SCAN+rVV10": -0.24, "rev-vdW-DF2": -0.16, "RPBE-D3": -0.12, "HSE06-D3": -0.15, "ωB97M-V": -0.22}], "agreement": {"margin": 0.05, "all methods": {"on_each_member's_sign": {"agree": 3, "disagree": 0}, "on_each_pair's_order": {"agree": 0, "disagree": 0, "too_close_to_tell": 3}}, "rev-vdW-DF2 against r²SCAN+rVV10": {"on_each_member's_sign": {"agree": 3, "disagree": 0}, "on_each_pair's_order": {"agree": 1, "disagree": 0, "too_close_to_tell": 2}, "mean_difference": 0.0633, "mean_absolute_difference_as_percent_of_the_mean_size": 27.9, "mean_absolute_difference_in_changes_between_members_as_percent_of_their_mean_size": 41.7}, "RPBE-D3 against r²SCAN+rVV10": {"on_each_member's_sign": {"agree": 3, "disagree": 0}, "on_each_pair's_order": {"agree": 0, "disagree": 0, "too_close_to_tell": 3}, "mean_difference": 0.0767, "mean_absolute_difference_as_percent_of_the_mean_size": 33.8, "mean_absolute_difference_in_changes_between_members_as_percent_of_their_mean_size": 100.0}, "HSE06-D3 against r²SCAN+rVV10": {"on_each_member's_sign": {"agree": 3, "disagree": 0}, "on_each_pair's_order": {"agree": 0, "disagree": 0, "too_close_to_tell": 3}, "mean_difference": 0.0567, "mean_absolute_difference_as_percent_of_the_mean_size": 25.0, "mean_absolute_difference_in_changes_between_members_as_percent_of_their_mean_size": 75.0}, "ωB97M-V against r²SCAN+rVV10": {"on_each_member's_sign": {"agree": 3, "disagree": 0}, "on_each_pair's_order": {"agree": 2, "disagree": 0, "too_close_to_tell": 1}, "mean_difference": 0.0133, "mean_absolute_difference_as_percent_of_the_mean_size": 5.9, "mean_absolute_difference_in_changes_between_members_as_percent_of_their_mean_size": 16.7}}}]}